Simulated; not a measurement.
{"material": "Fd-3m YNi₂(110) on I4₁/amd CaCrO₄(101)", "family": "metals on semiconductors and insulators", "design": {"substrate": "CaCrO4", "film": "YNi2", "fit": 1}, "method": "One abrupt interface between two stoichiometric slabs in vacuum, at 0 K, with the film strained to the substrate. Indices are on the axes of each space group's standard setting. Each crystal was relaxed beforehand in r²SCAN+rVV10 in VASP. The learned potential PET-MAD ranked its faces and endings, and with D3 chose the arrangement, and but for magnetic metals and some other magnets set the film's thinning and inner displacements and each slab's far face, which DFT holds as they are. r²SCAN+rVV10 in our DFT code (PAW, 480 eV, dipole correction) relaxed up to 6 Å on each side of the interface, and the same atoms of each slab alone, for up to three pairs of endings. The values are those of the pair with the highest work of separation less the cost of its two cuts, which is the potential's less what the bare slabs gain in DFT. Band edges are those of the unstrained bulk crystals in HSE06, plus any spin–orbit shift from r²SCAN in VASP, lined up by the atoms' potentials in each slab's middle, and followed to the interface along any field there.", "check_against_measurements": {"summary": "The barriers were compared with published measurements on 249 pairs, whatever face was measured and with a pair's two barriers related by its measured gap, and were 0.45 eV off for electrons and 0.53 for holes (root mean square), with the largest misses on wide gaps. Their differences between two substrates under one metal beat predicting none, though for electrons only narrowly without the gaps of over 5 eV, but those between two metals on one substrate didn't: they were 0.44 eV off against 0.38, though 70% of those measured at 0.2 eV or more had the right sign. The works were compared with those of 62 pairs, mostly from liquid drops on ceramics or glass and then raised by 28% (the median by which the solid metals' calculated surface energies exceed their liquids' measured surface tensions), and were 0.76 J/m² too high on average, most of all on nitrides, SiC and diamond, and their differences were worse than predicting none (1.04 against 0.54 J/m²). The dipole is unchecked. Where two metals' barriers were calculated to differ by 0.65 eV or more, the measured difference was typically a third of that, so a ranking of metals is the calculation's, and may not hold in real contacts. The 25 electron barriers that were calculated at 0.6 eV or less, with 1.5 eV or more for holes, were 0.5 eV too low on average. About a fifth of the library was added after this comparison: most of its magnets, ordered alloys and semimetals, every crystal of over 24 atoms, and those with Pr, Nd or a noble gas. Eleven electron barriers with those metals, seven of them Cr's, were then 0.77 eV off, or 0.43 without Cr on BN, which was 2.2 eV too low. Three more were stopped unfinished.", "properties": {"electron barrier": {"bar": "missed, with an error in a change of substrate of 0.63 eV, against a bar of 0.40 and 1.31 for predicting no change", "least_change_taken_as_resolved": "0.65 eV"}, "hole barrier": {"bar": "missed, with an error in a change of substrate of 0.80 eV, against a bar of 0.40 and 1.71 for predicting no change", "least_change_taken_as_resolved": "0.8 eV"}}, "failed": {"a barrier's change between two metals on one substrate": "an error of 0.44 eV, against a bar of 0.40 and 0.38 for predicting no change", "work of separation": "an error in a change of 1.04 J/m², against a bar of 0.45 and 0.54 for predicting no change"}}, "known_limit": "Against measurements of liquid metals on crystals with a gap, this method's works of separation did worse than predicting no change. They are those of ideal, clean faces, and can be many times the measured ones, above all on diamond, SiC and nitrides. Our DFT code often warns that a k-mesh, which is shifted off Γ, lacks the crystal's symmetry. For 107 bulk crystals with that warning, the HSE06 gaps were within 0.1 eV of VASP's. Its effect on the slabs is untested.", "warnings": ["Nothing tests how far the two crystals would react in time, or whether this interface could be grown. Other faces, endings or oxygen contents can give very different values."], "caution": "Some of these results are doubtful; see the notes after them.", "substrate": {"formula": "CaCrO4", "space_group": "I4_1/amd", "lattice_lengths_A": [7.217, 7.217, 6.256], "face": "(101)", "cells_in_the_ending": 1, "outer_planes_before_relaxing": "Ca, O₂ at 0.4 Å, O at 0.7 Å, CrO at 1.1 Å", "on_the_relaxed_bare_face": "each element's outermost atom lies at a depth of 0.0 Å for O, 0.0 Å for Ca and 0.7 Å for Cr", "hse06_gap_eV": 3.56, "r2scan_rvv10_gap_without_spin_orbit_coupling_eV": 2.47, "spin_orbit_coupling_included": false, "bare_ionisation_energy_eV": 6.81, "bare_electron_affinity_eV": 3.25}, "film": {"formula": "YNi2", "space_group": "Fd-3m", "lattice_lengths_A": [7.101, 7.101, 7.101], "face": "(110)", "cells_in_the_ending": 1, "outer_planes_before_relaxing": "Y₂Ni₂, Ni₂ at 1.3 Å, Y₂Ni₂ at 2.5 Å", "on_the_relaxed_bare_face": "each element's outermost atom lies at a depth of 0.0 Å for Y and 0.5 Å for Ni", "note": "The lattice lengths are the unstrained crystal's, and the bare levels the strained film's.", "bare_work_function_eV": 3.15}, "fit": "2 cells of YNi₂(110) on 2 of CaCrO₄(101), with [001] along [010], in 68.9 Å² and 156 atoms; the film is strained by +1.6% and −4.9% in the plane and +1.3% along its normal", "values": {"electron_barrier_eV": 0.09, "hole_barrier_eV": 3.47, "work_of_separation_J_per_m2": 3.29, "shortest_distance_across_A": 1.89, "interface_dipole_eV": -0.18}, "standard_errors": {"electron_barrier_eV": 0.2, "hole_barrier_eV": 0.2, "interface_dipole_eV": 0.2}, "definitions": {"electron_barrier_eV": "The substrate's conduction edge less the Fermi level.", "hole_barrier_eV": "The Fermi level less the substrate's valence edge.", "work_of_separation_J_per_m2": "The energy to part the interface into two relaxed slabs, with the film still strained.", "shortest_distance_across_A": "The shortest distance between an atom of the substrate and one of the film.", "interface_dipole_eV": "How far joining raises the film's levels against the substrate's, from where a common vacuum level puts them.", "standard_errors": "Rough allowances for tied endings, a field in a slab, charge in r²SCAN's bands or a semimetal's gap on the k-mesh. They aren't statistical, and leave out the method's own error."}, "search": ["the learned potential PET-MAD, with D3's dispersion, relaxed 48 placings of 6 pairs of endings, and has a work of separation of 3.32 J/m² for this one", "CaCrO₄ ends, before relaxing and in one cell of its face, in Ca, O₂ at 0.4 Å, O at 0.7 Å, CrO at 1.1 Å", "YNi₂ ends, before relaxing and in one cell of its face, in Y₂Ni₂, Ni₂ at 1.3 Å, Y₂Ni₂ at 2.5 Å"], "other_endings": ["in the same DFT with CaCrO₄ ending in O, CrO at 1.7 Å, O₂ at 2.4 Å, Ca at 2.8 Å, which ranks 0.36 J/m² behind: electron barrier 0.22 eV, hole barrier 3.34 eV, dipole −3.24 eV and work of separation 2.99 J/m², with a bare ionisation energy of 9.73 eV for CaCrO₄ and Y–O nearest across (its joined cell's furthest atom, of O, moved 3.44 Å; less sure, for charge in r²SCAN's own bands, a rearranged joined cell and the start of a reaction or of mixing)", "in the same DFT with YNi₂ ending in Ni, Y₂Ni₂ at 1.3 Å, Ni₂ at 2.5 Å (the cut goes through a plane of Ni₂, and leaves it partly filled, with Ni), which ranks 0.38 J/m² behind: electron barrier 0.15 eV, hole barrier 3.41 eV, dipole −0.25 eV and work of separation 2.87 J/m², with a bare work function of 3.14 eV for YNi₂ and Ni–O nearest across (its joined cell's furthest atom, of Ca, moved 3.00 Å; less sure, for charge in r²SCAN's own bands, a rearranged joined cell, a rearranged bare slab and the start of a reaction or of mixing)"], "bonding": "shortest distance across 1.89 Å (Ni–O, the film's atom first); contacts within 1.17 times their covalent radii and 0.7 Å of both atoms' shortest: Ni–O 5.8 per nm² at 1.89–1.95 Å, Y–O 23.2 per nm² at 2.15–2.54 Å, Ni–Ca 1.5 per nm² at 2.98 Å", "structure": {"cell_A": [[-4.351, 5.758, 0.0], [-7.62, -5.758, 0.0], [0.0, 0.0, 44.8]], "symbols": "Ca O O O O Cr Cr O O O O Ca Ca O O O O Cr Cr O O O O Ca Ca O O O O Cr Cr O O O O Ca Ca O O O O Cr Cr O O O O Ca Ca O O O O Cr Cr O O O O Ca Ca O O O O Cr Cr O O O O Ca Ca O O O O Cr Cr O O O O Ca Ca O O O O Cr Cr O O O O Ca Ni Ni Y Y Ni Ni Ni Ni Y Y Ni Ni Ni Ni Y Y Ni Ni Ni Ni Y Y Ni Ni Ni Ni Y Y Ni Ni Ni Ni Y Y Ni Ni Ni Ni Y Y Ni Ni Ni Ni Y Y Ni Ni Ni Ni Y Y Ni Ni Ni Ni Y Y Ni Ni", "substrate_atoms": 96, "positions_from_the_learned_potential_A": [[-5.15, 0.63, 7.28], [-8.47, -3.54, 7.26], [-10.09, -1.42, 7.25], [-7.01, -0.76, 7.78], [-3.44, 1.91, 7.92], [-9.74, -2.83, 7.99], [-6.8, -0.61, 9.37], [-5.47, 0.39, 9.51], [-9.48, -2.63, 9.6], [-2.13, 0.03, 10.1], [-4.91, 3.7, 10.09], [-3.76, 1.68, 10.48], [-8.45, -1.86, 11.65], [-10.1, -0.23, 12.08], [-7.33, -3.9, 12.08], [-2.7, 2.48, 12.41], [-6.75, -0.58, 12.75], [-5.43, 0.42, 12.85], [-2.44, 2.68, 14.03], [-8.74, -2.08, 14.12], [-5.17, 0.62, 14.47], [-3.76, 3.33, 14.79], [-2.18, 1.24, 14.79], [-7.07, -0.82, 15.21], [-4.07, 1.44, 16.39], [-7.39, -2.7, 16.81], [-8.96, -0.61, 16.81], [-5.97, 0.01, 17.14], [-2.4, 2.71, 17.48], [-8.7, -2.05, 17.58], [-5.71, 0.21, 18.76], [-4.39, 1.2, 18.85], [-8.44, -1.85, 19.2], [-1.04, 0.86, 19.52], [-3.81, 4.52, 19.52], [-2.71, 2.44, 19.81], [-7.31, -1.0, 20.99], [-3.13, 0.81, 21.48], [-5.18, 1.71, 23.08], [-7.95, -2.99, 22.29], [-5.61, -0.75, 22.63], [-4.13, 0.27, 22.7], [-8.57, -2.26, 23.58], [-7.09, -1.88, 24.75], [-3.26, 0.15, 24.3], [-10.34, -1.86, 23.41], [-9.11, -3.47, 24.91], [-5.33, -2.88, 23.49], [-6.79, -5.12, 7.28], [-6.83, 2.22, 7.26], [-4.1, -1.42, 7.25], [-1.02, -0.76, 7.78], [-9.42, 1.91, 7.92], [-3.75, -2.83, 7.99], [-0.81, -0.61, 9.37], [-11.46, 0.39, 9.51], [-3.49, -2.63, 9.6], [-8.12, 0.03, 10.1], [-6.54, -2.06, 10.09], [-5.39, -4.08, 10.48], [-2.46, -1.86, 11.65], [-4.12, -0.23, 12.08], [-5.69, 1.86, 12.08], [-4.34, -3.28, 12.41], [-0.76, -0.58, 12.75], [-11.42, 0.42, 12.85], [-8.43, 2.68, 14.03], [-7.11, 3.67, 14.12], [-11.16, 0.62, 14.47], [-5.39, -2.43, 14.79], [-8.16, 1.24, 14.79], [-5.43, 4.94, 15.21], [-10.06, 1.44, 16.39], [-5.75, 3.06, 16.81], [-2.98, -0.61, 16.81], [-7.61, -5.75, 17.14], [-4.03, -3.05, 17.48], [-7.07, 3.71, 17.58], [-11.7, 0.21, 18.76], [-10.38, 1.2, 18.85], [-6.81, 3.9, 19.2], [-7.03, 0.86, 19.52], [-5.45, -1.23, 19.52], [-8.69, 2.46, 19.88], [-1.53, -0.83, 20.91], [-8.47, -0.51, 22.98], [-9.68, 1.35, 21.8], [-3.05, -2.04, 22.17], [-4.31, 5.54, 22.37], [-10.32, 0.09, 22.8], [-6.45, 2.95, 23.39], [-5.57, 3.75, 24.7], [-10.48, 0.84, 24.4], [-7.72, 2.31, 24.51], [-5.29, 0.88, 25.81], [-0.91, 0.17, 24.37], [-5.29, -3.02, 37.54], [-5.71, 1.49, 37.55], [-7.1, -0.63, 36.88], [-3.9, -0.9, 36.88], [-7.68, 2.11, 36.33], [-9.58, 0.67, 36.33], [-5.59, 1.33, 35.23], [-5.41, -2.87, 35.23], [-2.96, -2.15, 34.02], [-8.04, 0.62, 34.02], [-7.41, -2.21, 34.03], [-5.5, -0.77, 34.03], [-5.37, -2.92, 32.73], [-5.63, 1.39, 32.73], [-7.01, -0.75, 31.49], [-3.99, -0.79, 31.49], [-7.68, 2.11, 31.49], [-9.58, 0.67, 31.49], [-5.67, 1.38, 30.17], [-5.35, -2.95, 30.3], [-7.24, 3.49, 28.98], [-7.89, 0.43, 28.45], [-7.37, -2.23, 29.09], [-5.43, -0.83, 29.0], [-5.28, -2.99, 27.9], [-5.6, 1.35, 27.62], [-6.84, 0.28, 24.33], [-3.9, -0.67, 26.33], [-7.97, 2.36, 26.37], [-9.85, 0.79, 26.19], [-1.48, -0.14, 37.54], [-9.52, -1.38, 37.55], [-3.29, 2.25, 36.88], [-7.71, -3.78, 36.88], [-3.87, 4.99, 36.33], [-5.77, 3.55, 36.33], [-9.4, -1.55, 35.23], [-1.6, 0.01, 35.23], [-6.77, -5.03, 34.02], [-4.23, 3.5, 34.02], [-3.6, 0.67, 34.03], [-1.69, 2.11, 34.03], [-1.56, -0.04, 32.73], [-9.44, -1.49, 32.73], [-3.2, 2.13, 31.49], [-7.8, -3.67, 31.49], [-3.87, 4.99, 31.49], [-5.77, 3.55, 31.49], [-9.43, -1.48, 30.26], [-1.54, -0.06, 30.27], [-11.03, 0.66, 28.98], [-4.15, 3.31, 28.77], [-3.56, 0.61, 29.01], [-1.64, 2.09, 29.02], [-1.55, -0.02, 27.84], [-9.5, -1.48, 27.79], [-3.73, 2.43, 24.86], [-7.66, -3.06, 26.5], [-3.88, 5.04, 26.79], [-5.83, 3.71, 26.58]], "relaxed_positions_A": [[-5.15, 0.63, 7.28], [-8.47, -3.54, 7.26], [-10.09, -1.42, 7.25], [-7.01, -0.76, 7.78], [-3.44, 1.91, 7.92], [-9.74, -2.83, 7.99], [-6.8, -0.61, 9.37], [-5.47, 0.39, 9.51], [-9.48, -2.63, 9.6], [-2.13, 0.03, 10.1], [-4.91, 3.7, 10.09], [-3.76, 1.68, 10.48], [-8.45, -1.86, 11.65], [-10.1, -0.23, 12.08], [-7.33, -3.9, 12.08], [-2.7, 2.48, 12.41], [-6.75, -0.58, 12.75], [-5.43, 0.42, 12.85], [-2.44, 2.68, 14.03], [-8.74, -2.08, 14.12], [-5.17, 0.62, 14.47], [-3.76, 3.33, 14.79], [-2.18, 1.24, 14.79], [-7.07, -0.82, 15.21], [-4.07, 1.44, 16.39], [-7.39, -2.7, 16.81], [-8.96, -0.61, 16.81], [-5.97, 0.01, 17.14], [-2.4, 2.71, 17.48], [-8.7, -2.05, 17.58], [-5.71, 0.21, 18.76], [-4.39, 1.2, 18.85], [-8.44, -1.85, 19.2], [-1.04, 0.86, 19.52], [-3.81, 4.52, 19.52], [-2.72, 2.43, 19.8], [-7.31, -0.99, 20.97], [-3.06, 0.85, 21.52], [-5.2, 1.72, 23.04], [-7.85, -2.97, 22.3], [-5.62, -0.76, 22.61], [-4.13, 0.24, 22.67], [-8.52, -2.23, 23.56], [-7.05, -1.87, 24.8], [-3.27, 0.12, 24.31], [-10.29, -1.84, 23.34], [-9.1, -3.49, 24.88], [-5.33, -2.87, 23.49], [-6.79, -5.12, 7.28], [-6.83, 2.22, 7.26], [-4.1, -1.42, 7.25], [-1.02, -0.76, 7.78], [-9.42, 1.91, 7.92], [-3.75, -2.83, 7.99], [-0.81, -0.61, 9.37], [-11.46, 0.39, 9.51], [-3.49, -2.63, 9.6], [-8.12, 0.03, 10.1], [-6.54, -2.06, 10.09], [-5.39, -4.08, 10.48], [-2.46, -1.86, 11.65], [-4.12, -0.23, 12.08], [-5.69, 1.86, 12.08], [-4.34, -3.28, 12.41], [-0.76, -0.58, 12.75], [-11.42, 0.42, 12.85], [-8.43, 2.68, 14.03], [-7.11, 3.67, 14.12], [-11.16, 0.62, 14.47], [-5.39, -2.43, 14.79], [-8.16, 1.24, 14.79], [-5.43, 4.94, 15.21], [-10.06, 1.44, 16.39], [-5.75, 3.06, 16.81], [-2.98, -0.61, 16.81], [-7.61, -5.75, 17.14], [-4.03, -3.05, 17.48], [-7.07, 3.71, 17.58], [-11.7, 0.21, 18.76], [-10.38, 1.2, 18.85], [-6.81, 3.9, 19.2], [-7.03, 0.86, 19.52], [-5.45, -1.23, 19.52], [-8.7, 2.46, 19.84], [-1.53, -0.81, 20.89], [-8.44, -0.47, 22.98], [-9.65, 1.35, 21.8], [-3.06, -1.96, 22.22], [-4.29, 5.53, 22.34], [-10.3, 0.1, 22.78], [-6.45, 2.97, 23.4], [-5.53, 3.76, 24.69], [-10.44, 0.79, 24.39], [-7.7, 2.31, 24.51], [-5.28, 0.95, 25.83], [-0.91, 0.19, 24.31], [-5.26, -2.98, 37.58], [-5.68, 1.54, 37.58], [-7.07, -0.59, 36.91], [-3.87, -0.86, 36.91], [-7.65, 2.15, 36.37], [-9.55, 0.72, 36.37], [-5.56, 1.37, 35.26], [-5.38, -2.82, 35.26], [-2.93, -2.11, 34.05], [-8.01, 0.66, 34.05], [-7.38, -2.17, 34.06], [-5.47, -0.73, 34.06], [-5.34, -2.88, 32.76], [-5.6, 1.43, 32.76], [-6.98, -0.7, 31.52], [-3.96, -0.75, 31.52], [-7.65, 2.15, 31.52], [-9.55, 0.71, 31.52], [-5.62, 1.41, 30.21], [-5.32, -2.91, 30.31], [-7.21, 3.51, 29.0], [-7.83, 0.44, 28.5], [-7.33, -2.21, 29.11], [-5.39, -0.79, 29.02], [-5.28, -2.95, 27.88], [-5.58, 1.41, 27.63], [-6.82, 0.26, 24.35], [-3.88, -0.6, 26.37], [-7.88, 2.37, 26.44], [-9.8, 0.83, 26.23], [-1.45, -0.1, 37.58], [-9.49, -1.34, 37.58], [-3.26, 2.29, 36.91], [-7.68, -3.74, 36.91], [-3.84, 5.03, 36.37], [-5.74, 3.59, 36.37], [-9.37, -1.5, 35.26], [-1.57, 0.06, 35.26], [-6.74, -4.99, 34.05], [-4.2, 3.54, 34.05], [-3.57, 0.71, 34.06], [-1.66, 2.15, 34.06], [-1.53, -0.0, 32.76], [-9.41, -1.45, 32.76], [-3.17, 2.18, 31.52], [-7.77, -3.63, 31.52], [-3.83, 5.03, 31.52], [-5.74, 3.59, 31.52], [-9.4, -1.44, 30.28], [-1.51, -0.03, 30.3], [-11.0, 0.71, 29.01], [-4.09, 3.33, 28.77], [-3.52, 0.63, 29.04], [-1.6, 2.12, 29.05], [-1.5, 0.01, 27.88], [-9.48, -1.42, 27.81], [-3.69, 2.43, 24.71], [-7.73, -3.06, 26.49], [-3.85, 5.12, 26.8], [-5.78, 3.77, 26.6]], "largest_force_eV_per_A": 0.032}, "notes_on_the_results": {"warnings": ["The Fermi level has reached r²SCAN's own conduction band, whose carriers hold it back, so the barriers are less sure. The edges are read just behind the relaxed atoms.", "The joined cell has rearranged, moving an atom of Ca in CaCrO₄ by 3.2 Å and an atom of Y in YNi₂ by 2.3 Å, and another search could end elsewhere.", "The crystals have begun to react or mix, and the values include that. These atoms have lost at least half of their shortest bonds to their own crystal, and are bonded to the other: 1 O of CaCrO₄ (from Cr to Ni) and 2 Y of YNi₂ (from Ni to O)."]}, "run_times": ["structure search with the learned potential PET-MAD and D3 (156 atoms): 611 s on 16 vCPUs (AMD EPYC).", "r²SCAN+rVV10 potentials and edges of a bulk crystal in our DFT code (12 atoms): 6 s on 16 vCPUs (Intel Xeon).", "HSE06 band edges of a bulk crystal in our DFT code (12 atoms): 11 s on 16 vCPUs (Intel Xeon).", "r²SCAN+rVV10 relaxation of a slab in our DFT code, 7 runs (60 to 156 atoms): 44 to 955 s each on 16 vCPUs (AMD EPYC).", "r²SCAN+rVV10 single point of a slab in our DFT code, 3 runs (156 atoms): 362 to 465 s each on 60 vCPUs (AMD EPYC, Intel Xeon).", "r²SCAN+rVV10 single point of a slab in our DFT code, 4 runs (60 to 96 atoms): 80 to 109 s each on 16 vCPUs (AMD EPYC)."]}